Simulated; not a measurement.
{"property": "ideal tensile strength", "host": "Ru", "host_structure": "fcc", "load": "tension along [1 1 1]", "hydrostatic_pressure_GPa": 4, "series": ["The ideal strength of fcc Ru in tension along [1 1 1], by pressure"], "definition": "The crystal is stretched along [1 1 1], which is z, with its atoms and the other five stresses relaxed. The x axis is along [1 -1 0]. The pressure, which is negative in tension, is applied first and kept. Strains are from that state, and stresses are beyond it. The ideal strength is the first peak of the true stress against the engineering strain, along a path that keeps the cell's periodicity and the symmetry that the load leaves. It is an upper bound for a crystal with no defects, and real ones usually fail far below it.", "method": "r²SCAN, PBEsol and RPBE each relaxed the crystal and followed its own path, in VASP 6.6.1 (a patched build), in a cell of 1 atom with 19,683 k-points and Methfessel–Paxton smearing of 0.16 eV. All values are from plane waves to 600 eV and the PAW dataset Ru_sv_GW. Stresses were corrected for the basis's Pulay stress. An optimiser of ours relaxed whatever the load's symmetry leaves free, until what was left should change the stress by about 1% or 0.02 GPa, though a point, even the peak, can be some 6% high where the crystal is about to give way. The highest point was then nudged, within that symmetry, and relaxed again more tightly. A fall of under 2% or 0.12 GPa isn't counted as a peak. The peak is the highest calculated point, so its strain can be off by half a step, and its stress can be about 2% low. The runs had no spin, and at the highest stress a start from parallel moments found no lower state. r²SCAN's path was tested near its highest stress, and further back if it was unstable there. The test took the phonons by finite displacements (Phonopy), at the 32 wavevectors of a supercell of 32 atoms with 250 k-points, and long waves in every direction from the elastic constants under that stress. It misses instabilities at other wavevectors, and any that has healed by that strain. Wavevectors are in the conventional cell's reciprocal vectors. There is no spin–orbit coupling, zero-point motion or temperature.", "known_errors": "Values of this sort haven't been checked against measurements. In a sample of cases, a finer k-mesh with less smearing moved most peaks by under 1%, but several metals' by up to 7%. Where a curve pauses, the mesh can also decide whether that pause counts as the first peak, and so change the value severalfold. Single points in a second code, our DFT code, on the same structures gave most peak stresses within 2%, and all over 1 GPa within 6%. A metal's first slope is less certain than its peak. ", "peak_stress_GPa": {"r2SCAN": 55.4, "PBEsol": 57.9, "RPBE": 49.5}, "agreement": "The methods span 8.4 GPa, or 15% of their mean size.", "strain_at_the_peak_percent": {"r2SCAN": 20.0, "PBEsol": 20.0, "RPBE": 20.0}, "how_the_path_ends": {"r2SCAN, PBEsol and RPBE": "The stress passes through a smooth peak."}, "earlier_instability": "In r²SCAN the path becomes unstable at about 3.8% strain and 21.5 GPa, which is 39% of its highest stress, by a soft phonon at q = (1, 0, 0). Beyond that the crystal would leave this path. It may fail there, or turn into a less symmetric form that carries more, which wasn't followed.", "unstrained_crystal": {"space_group": "Fm-3m (225)", "conventional_cell_to_which_the_indices_refer": {"r2SCAN": {"a_ang": 3.77}, "PBEsol": {"a_ang": 3.755}, "RPBE": {"a_ang": 3.812}}, "structure_r2SCAN": {"cell_ang": [[-1.333, -0.77, 2.177], [1.333, -0.77, 2.177], [0.0, 1.539, 2.177]], "atoms_ang": ["Ru 0.000 0.000 0.000"]}}, "path_r2SCAN": {"columns": ["strain_percent", "stress_GPa", "enthalpy_meV_per_atom", "volume_change_percent", "strain_along_x_percent", "strain_along_y_percent", "the_Ru–Ru_bond_that_stretches_most_ang"], "rows": ["0.0 | 0.01 | 0.0 | 0.0 | 0.0 | 0.0 | 2.666", "1.0 | 6.19 | 2.5 | 0.6 | -0.2 | -0.2 | 2.682", "2.5 | 14.9 | 15.6 | 1.6 | -0.4 | -0.4 | 2.706", "5.0 | 27.3 | 59.3 | 3.3 | -0.8 | -0.8 | 2.748", "7.5 | 37.4 | 125.9 | 5.0 | -1.1 | -1.1 | 2.791", "10.0 | 45.1 | 210.1 | 6.8 | -1.5 | -1.5 | 2.834", "12.5 | 50.4 | 306.8 | 8.5 | -1.8 | -1.8 | 2.878", "15.0 | 53.6 | 411.6 | 10.3 | -2.1 | -2.1 | 2.922", "17.5 | 55.1 | 520.4 | 11.9 | -2.4 | -2.4 | 2.966", "20.0 | 55.4 | 630.2 | 13.5 | -2.7 | -2.7 | 3.011", "22.5 | 54.6 | 738.8 | 15.2 | -3.0 | -3.0 | 3.056", "25.0 | 53.0 | 844.1 | 16.7 | -3.4 | -3.4 | 3.101"]}, "tests_of_stability_r2SCAN": {"columns": ["strain_percent", "lowest_phonon", "stiffness_of_the_softest_long_wave_GPa"], "rows": ["2.5 | 2.06 THz at q = (1, 0, 0) | 118.1", "5.0 | 1.94i THz at q = (1, 0, 0) | 99.1", "10.0 | 4.30i THz at q = (1, 0, 0) | 61.8", "15.0 | 5.32i THz at q = (1, 0, 0) | 47.1"]}, "path_PBEsol_strain_percent_and_stress_GPa": "0.0 0.04; 1.0 6.4; 2.5 15.3; 5.0 28.1; 7.5 38.5; 10.0 46.5; 12.5 52.1; 15.0 55.7; 17.5 57.4; 20.0 57.9; 22.5 57.3; 25.0 55.8", "path_RPBE_strain_percent_and_stress_GPa": "0.0 0.01; 1.0 5.55; 2.5 13.3; 5.0 24.5; 7.5 33.4; 10.0 40.2; 12.5 44.9; 15.0 47.8; 17.5 49.2; 20.0 49.5; 22.5 48.8; 25.0 47.4", "at_the_highest_stress_r2SCAN": {"space_group": "R-3m (166)", "stresses_xx_yy_zz_yz_xz_xy_GPa_tension_positive": [-0.02, -0.02, 55.4, 0.0, 0.0, 0.0], "bonds_in_the_cell_with_their_lengths_unstrained_and_here_ang": ["3 Ru–Ru: 2.67 to 3.01", "3 Ru–Ru: 2.67 to 2.59"], "structure": {"cell_ang": [[-1.297, -0.749, 2.612], [1.297, -0.749, 2.612], [0.0, 1.497, 2.612]], "atoms_ang": ["Ru 0.000 0.000 0.000"]}}, "run_times": ["r²SCAN relaxation of the crystal, in VASP, 2 runs (1 atoms): 56 to 188 s each on 16 vCPUs (AMD EPYC, Intel Xeon).", "r²SCAN relaxations along the path, in VASP (1 atoms): 660 s on 16 vCPUs (AMD EPYC).", "r²SCAN single point at the peak, and a trial of moments, in VASP (1 atoms): 330 s on 16 vCPUs (AMD EPYC).", "r²SCAN phonons and stiffness of the unstrained crystal, in VASP (32 atoms): 2,394 s on 32 vCPUs (AMD EPYC).", "r²SCAN phonons and stiffness of the strained crystal, in VASP, 4 runs (32 atoms): 3,375 to 4,329 s each on 32 vCPUs (AMD EPYC, Intel Xeon).", "PBEsol relaxation of the crystal, in VASP (1 atoms): 32 s on 16 vCPUs (AMD EPYC).", "PBEsol relaxations along the path, in VASP (1 atoms): 319 s on 16 vCPUs (AMD EPYC).", "RPBE relaxation of the crystal, in VASP (1 atoms): 29 s on 16 vCPUs (AMD EPYC).", "RPBE relaxations along the path, in VASP (1 atoms): 322 s on 16 vCPUs (Intel Xeon)."]}